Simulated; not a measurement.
{"series": "Thermal ALD on C49-TiSi₂(021) from TiCpCl3", "what_changes": "the co-reactant", "about": "These values are gathered from the members' own records, and the series may have further members that aren't given here. A pair of members is compared in the methods that have both. The methods disagree on it if two put it in opposite orders, each by more than any stated margin, and it's otherwise too close to tell if one is within that margin. Signs are counted likewise. A percentage is null where the mean size is within the margin. Agreement between methods doesn't show that they're right.", "quantities": [{"quantity": "the width of the film's window of self-limited growth up to 400 °C, in K (25 for each temperature in it)", "methods_and_checks": ["Our own mean-field simulations of thermal ALD on one face of the film, every 25 °C from 50 to 650 °C, with rate constants from plane-wave DFT: rev-vdW-DF2's structures and vibrations, and each functional's single points. Doses are 10 Pa of the precursor for 2 s and 100 Pa of each co-reactant for 10 s. optB88-vdW is close kin to rev-vdW-DF2, and RPBE has no dispersion, which can give a molecule a false barrier to landing. The model has only the film's own surface and buries free carbon only where a quantity says so, so it can miss the decomposition that ends a real window. It assumes that by-products never return, so that an uphill cycle can run, that a dose of Si or B limits itself, and that just one layer of a compound film can react in a cycle, and mixes freely. It also assumes that H and a co-reactant's own species don't crowd the precursor's, though in DFT's layers they do. Many windows rest on that, so a note gives rev-vdW-DF2's value with shared crowding where it differs. Each cycle has its own list of steps, whose choice can change a carbon-bearing precursor's growth hundreds of times, and decide whether there is any. A full layer can jam, since a step's products need their whole size in it, which can give a false lack of growth. Growth can be very sensitive to those sizes: making one residue 7% smaller cut one cycle's a hundredfold, and giving fragments that differ only in H their own sizes, in place of one, moved some onsets by over 200 K, in several functionals alike. Growth counts as the film's where it's near its composition, the precursor doesn't go on depositing with its residues, and no one foreign solid stays favoured, with over one atom a nm² of its foreign elements on the face, through all the doses (in unlimited growth, the precursor's) of the last cycle, or of most of the last ones where they swing. One usually is after some dose, so a real film may be impure. Growth doesn't count as self-limited where a longer dose of the precursor, or of a co-reactant with Al or Zn, was found to raise the deposit steeply, to several layers. All four functionals put every checked deposition from a halide, a carbonyl or RuO4 too far uphill, by about half of its enthalpy's mean size, so a lack of growth, or etching, may be false even where they agree. This model missed our pass mark against published processes (70% of each outcome right, and temperatures within 50 K, better than guessing their median and 75% in order). So did an earlier version, whose cases guided its changes. It ran at its own doses, on flat faces, and is fitted to no case, but wasn't built blind to any. Growth counted, self-limited or not, at any temperature that the paper tried, unless one foreign solid stayed favoured. The figures are rev-vdW-DF2's. Its new cases are too few for a pass. Of 6 processes that grew the metal, it grew it in 3, but all of those are just old cases with one more dose. In 6 that grew an oxide or a nitride, it grew no metal, but nothing else either. For 7 precursors, its temperatures of decomposition were a mean 219 K from the published ones (42% of the absolute temperature; +162 K with its sign), or 120 K (23%; +40 K) if their carbon can become graphite, against 85 K for guessing their median. Many of the published ones are only upper bounds, and one is disputed. On the old cases, which are no test of the changes, it grew the metal in 19 of the 24 that did (RPBE in 4, and rev-vdW-DF2 in 2 if every adsorbate crowds every other), and wrongly in 3 of the 11 that didn't. It was off by 78 K (16%; +58 K) in 18 lowest reported temperatures of growth, against 47 K for guessing, and by 267 K (50%; +255 K) in 8 of decomposition, or 126 K (24%; +37 K) with graphite, against 86 K. Temperatures outside 50 to 650 °C count as those ends, and without graphite 9 of the 15 precursors didn't decompose below 650 °C. Most of the processes that grew the metal burn the ligands of Ru, Rh or Ir, and none confirms the model's growth from a chloride, or of a silicide or an aluminide. The model also missed our pass mark on published processes for Co, Cu, Ni, Pt, W and four nitrides, with no silicide or aluminide among them. They were listed beforehand, but the model was then changed after runs on closely related cycles, and a few weren't calculated. In rev-vdW-DF2 it grew the metal in 13 of 15 that did (7 if every adsorbate crowds every other, and 4 in RPBE), though two of those were only a Cu precursor's own decomposition. The count stayed at 13 until more of nitrogen's steps were added, which made it 14, but that came after these results had been seen, so the gain is no test. It grew the metal in just 2 of 12 more that had been set aside as poorer tests. It grew a conducting nitride in 2 of 10 that did, and only from 450 °C. Of 28 that gave an oxide, another nitride or nothing, it wrongly grew the conductor in 11 (4 with that crowding), and nothing in 14. With O₂ or O₃ as the only co-reactant, all 12 processes of Co, Cu, Ni and W really gave oxides, but it gave the metal in 7. It was off by a mean 122 K (23% of the absolute temperature; +89 K with its sign) in 11 lowest reported temperatures of growth, most of all on the nitrides, against 79 K for guessing their median. In 11 temperatures of decomposition, many only bounds and none on Cu or Ni, it was off by 264 K (51%; +264 K), or 135 K (26%; +84 K) with graphite, against 66 K. Those figures count as 650 °C the 2 that didn't grow below that, and the 7 that didn't decompose (1 with graphite)."], "members": [{"member": "Si2Cl6 and then H2", "note": "The precursor's carbon has no sink in the model's main runs, so any that stays shuts the face, and limits the growth by assumption. A lack of deposition by the precursor alone, or a window's upper end, is therefore no sign that it's stable. In the other limit, if its carbon can also become graphite with no barrier, which may be too easy, the precursor alone first goes on depositing at 475 °C in rev-vdW-DF2. Only bare C atoms and chains become graphite, so any other fragments can jam the face, and delay that by over 100 K.", "rev-vdW-DF2": 0.0, "r²SCAN+rVV10": 0.0, "optB88-vdW": 0.0, "RPBE": 0.0}, {"member": "Si2H6", "note": "The precursor's carbon has no sink in the model's main runs, so any that stays shuts the face, and limits the growth by assumption. A lack of deposition by the precursor alone, or a window's upper end, is therefore no sign that it's stable. In the other limit, if its carbon can also become graphite with no barrier, which may be too easy, the precursor alone first goes on depositing at 475 °C in rev-vdW-DF2. Only bare C atoms and chains become graphite, so any other fragments can jam the face, and delay that by over 100 K.", "rev-vdW-DF2": 0.0, "r²SCAN+rVV10": 0.0, "optB88-vdW": 0.0, "RPBE": 0.0}, {"member": "Si3H8", "note": "The precursor's carbon has no sink in the model's main runs, so any that stays shuts the face, and limits the growth by assumption. A lack of deposition by the precursor alone, or a window's upper end, is therefore no sign that it's stable. In the other limit, if its carbon can also become graphite with no barrier, which may be too easy, the precursor alone first goes on depositing at 475 °C in rev-vdW-DF2. Only bare C atoms and chains become graphite, so any other fragments can jam the face, and delay that by over 100 K.", "rev-vdW-DF2": 0.0, "r²SCAN+rVV10": 0.0, "optB88-vdW": 0.0, "RPBE": 0.0}, {"member": "SiCl4 and then H2", "note": "The precursor's carbon has no sink in the model's main runs, so any that stays shuts the face, and limits the growth by assumption. A lack of deposition by the precursor alone, or a window's upper end, is therefore no sign that it's stable. In the other limit, if its carbon can also become graphite with no barrier, which may be too easy, the precursor alone first goes on depositing at 475 °C in rev-vdW-DF2. Only bare C atoms and chains become graphite, so any other fragments can jam the face, and delay that by over 100 K.", "rev-vdW-DF2": 0.0, "r²SCAN+rVV10": 0.0, "optB88-vdW": 0.0, "RPBE": 0.0}, {"member": "SiH2Cl2", "note": "The precursor's carbon has no sink in the model's main runs, so any that stays shuts the face, and limits the growth by assumption. A lack of deposition by the precursor alone, or a window's upper end, is therefore no sign that it's stable. In the other limit, if its carbon can also become graphite with no barrier, which may be too easy, the precursor alone first goes on depositing at 475 °C in rev-vdW-DF2. Only bare C atoms and chains become graphite, so any other fragments can jam the face, and delay that by over 100 K. Near or below the simulated amounts of Cl* and SiCl*, DFT's layers rebuild the face or react, so their saturation is unsure, and a real face may go on reacting.", "rev-vdW-DF2": 0.0, "r²SCAN+rVV10": 0.0, "optB88-vdW": 0.0, "RPBE": 0.0}, {"member": "SiH2I2", "note": "The precursor's carbon has no sink in the model's main runs, so any that stays shuts the face, and limits the growth by assumption. A lack of deposition by the precursor alone, or a window's upper end, is therefore no sign that it's stable. In the other limit, if its carbon can also become graphite with no barrier, which may be too easy, the precursor alone first goes on depositing at 475 °C in rev-vdW-DF2. Only bare C atoms and chains become graphite, so any other fragments can jam the face, and delay that by over 100 K. ", "rev-vdW-DF2": 0.0, "r²SCAN+rVV10": 0.0, "optB88-vdW": 0.0, "RPBE": 0.0}, {"member": "SiH3CH3", "note": "The precursor's carbon has no sink in the model's main runs, so any that stays shuts the face, and limits the growth by assumption. A lack of deposition by the precursor alone, or a window's upper end, is therefore no sign that it's stable. In the other limit, if its carbon can also become graphite with no barrier, which may be too easy, the precursor alone first goes on depositing at 475 °C in rev-vdW-DF2. Only bare C atoms and chains become graphite, so any other fragments can jam the face, and delay that by over 100 K.", "rev-vdW-DF2": 0.0, "r²SCAN+rVV10": 0.0, "optB88-vdW": 0.0, "RPBE": 0.0}, {"member": "SiH3Cl", "note": "The precursor's carbon has no sink in the model's main runs, so any that stays shuts the face, and limits the growth by assumption. A lack of deposition by the precursor alone, or a window's upper end, is therefore no sign that it's stable. In the other limit, if its carbon can also become graphite with no barrier, which may be too easy, the precursor alone first goes on depositing at 475 °C in rev-vdW-DF2. Only bare C atoms and chains become graphite, so any other fragments can jam the face, and delay that by over 100 K. Near or below the simulated amounts of Cl*, DFT's layers rebuild the face or react, so their saturation is unsure, and a real face may go on reacting.", "rev-vdW-DF2": 0.0, "r²SCAN+rVV10": 0.0, "optB88-vdW": 0.0, "RPBE": 0.0}, {"member": "SiH3N(CH3)2", "note": "The precursor's carbon has no sink in the model's main runs, so any that stays shuts the face, and limits the growth by assumption. A lack of deposition by the precursor alone, or a window's upper end, is therefore no sign that it's stable. In the other limit, if its carbon can also become graphite with no barrier, which may be too easy, the precursor alone first goes on depositing at 475 °C in rev-vdW-DF2. Only bare C atoms and chains become graphite, so any other fragments can jam the face, and delay that by over 100 K.", "rev-vdW-DF2": 0.0, "r²SCAN+rVV10": 0.0, "optB88-vdW": 0.0, "RPBE": 0.0}, {"member": "SiH4", "note": "The precursor's carbon has no sink in the model's main runs, so any that stays shuts the face, and limits the growth by assumption. A lack of deposition by the precursor alone, or a window's upper end, is therefore no sign that it's stable. In the other limit, if its carbon can also become graphite with no barrier, which may be too easy, the precursor alone first goes on depositing at 475 °C in rev-vdW-DF2. Only bare C atoms and chains become graphite, so any other fragments can jam the face, and delay that by over 100 K.", "rev-vdW-DF2": 0.0, "r²SCAN+rVV10": 0.0, "optB88-vdW": 0.0, "RPBE": 0.0}, {"member": "SiH4 and then H2", "note": "The precursor's carbon has no sink in the model's main runs, so any that stays shuts the face, and limits the growth by assumption. A lack of deposition by the precursor alone, or a window's upper end, is therefore no sign that it's stable. In the other limit, if its carbon can also become graphite with no barrier, which may be too easy, the precursor alone first goes on depositing at 475 °C in rev-vdW-DF2. Only bare C atoms and chains become graphite, so any other fragments can jam the face, and delay that by over 100 K. ", "rev-vdW-DF2": 0.0, "r²SCAN+rVV10": 0.0, "optB88-vdW": 0.0, "RPBE": 0.0}, {"member": "SiHCl3 and then H2", "note": "The precursor's carbon has no sink in the model's main runs, so any that stays shuts the face, and limits the growth by assumption. A lack of deposition by the precursor alone, or a window's upper end, is therefore no sign that it's stable. In the other limit, if its carbon can also become graphite with no barrier, which may be too easy, the precursor alone first goes on depositing at 475 °C in rev-vdW-DF2. Only bare C atoms and chains become graphite, so any other fragments can jam the face, and delay that by over 100 K. Near or below the simulated amounts of Cl* and SiCl*, DFT's layers rebuild the face or react, so their saturation is unsure, and a real face may go on reacting.", "rev-vdW-DF2": 0.0, "r²SCAN+rVV10": 0.0, "optB88-vdW": 0.0, "RPBE": 0.0}], "agreement": {"margin": 25.0, "all methods but RPBE": {"on_each_member's_sign": {"agree": 0, "disagree": 0, "too_close_to_tell": 12}, "on_each_pair's_order": {"agree": 0, "disagree": 0, "too_close_to_tell": 66}}, "all methods": {"on_each_member's_sign": {"agree": 0, "disagree": 0, "too_close_to_tell": 12}, "on_each_pair's_order": {"agree": 0, "disagree": 0, "too_close_to_tell": 66}}, "r²SCAN+rVV10 against rev-vdW-DF2": {"on_each_member's_sign": {"agree": 0, "disagree": 0, "too_close_to_tell": 12}, "on_each_pair's_order": {"agree": 0, "disagree": 0, "too_close_to_tell": 66}, "mean_difference": 0.0, "mean_absolute_difference_as_percent_of_the_mean_size": null, "mean_absolute_difference_in_changes_between_members_as_percent_of_their_mean_size": null}, "optB88-vdW against rev-vdW-DF2": {"on_each_member's_sign": {"agree": 0, "disagree": 0, "too_close_to_tell": 12}, "on_each_pair's_order": {"agree": 0, "disagree": 0, "too_close_to_tell": 66}, "mean_difference": 0.0, "mean_absolute_difference_as_percent_of_the_mean_size": null, "mean_absolute_difference_in_changes_between_members_as_percent_of_their_mean_size": null}, "RPBE against rev-vdW-DF2": {"on_each_member's_sign": {"agree": 0, "disagree": 0, "too_close_to_tell": 12}, "on_each_pair's_order": {"agree": 0, "disagree": 0, "too_close_to_tell": 66}, "mean_difference": 0.0, "mean_absolute_difference_as_percent_of_the_mean_size": null, "mean_absolute_difference_in_changes_between_members_as_percent_of_their_mean_size": null}}}]}